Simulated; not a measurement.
{"formula": "Sr2Mn2O4Te", "space_group": "Pnma", "property": "magnetic ground state among collinear orders", "method": {"name": "r²SCAN", "program": "dft", "known_error": "On insulators without a U in our tests, it told rightly whether a magnet has a net moment or is an antiferromagnet in 124 of 135, missed measured ordered moments by 0.4 μB on average, and gave an order to 9 of 22 that really have none. Its competing phases and elements may have used any of our builds. Put on one zero, their energies agreed within 0.13 meV per atom in nine of ten, but about one magnetic run in fifty ended in another state."}, "notes": ["The moments are spins alone, and a site's is that within a sphere whose radius is about 0.4 of its atom's shortest bond.", "A label such as Mn1 counts that element's sites, in the structure's order.", "The values with spin–orbit coupling rest on a further run, with no atom moved and the spins started along c. All the others leave it out."], "caution": "Some of these results are doubtful; see the notes after them.", "structure": {"cell": {"a": 9.604, "b": 10.443, "c": 6.35}, "sites": [["Sr", "8d", 0.1271, 0.0431, 0.2373], ["Mn", "4c", 0.1256, 0.25, 0.7363], ["Mn", "4c", 0.3795, 0.25, 0.5427], ["O", "8d", 0.0249, 0.1296, 0.9008], ["O", "8d", 0.2327, 0.1279, 0.5795], ["Te", "4c", 0.3804, 0.25, 0.0832]], "relaxed_in": "r²SCAN", "starting_structure": "a guess, made by putting other elements into another crystal's structure, and relaxing or resizing it with learned potentials"}, "values": {"magnetic_order": "antiferromagnetic", "kind_of_order_is_decided_in_this_method": true, "net_moment_μB_per_formula_unit": 0.0, "site_moments_μB": {"Mn1": [3.11, -3.11], "Mn2": [3.1, -3.1]}, "with_spin_orbit": {"sizes_of_spin_moments_μB": {"Mn": 3.11}}, "without_it_on_the_same_k_points": {"sizes_of_spin_moments_μB": {"Mn": 3.11}}, "list_of_orders": [{"order": "the ground state's order (spins opposed in all of the Mn1–Mn2 pairs at 2.75 Å, all at 5.51 Å, none at 5.56 Å, all at 5.69 Å and none of the Mn2–Mn2 pairs at 6.36 Å)", "energy_meV_per_magnetic_atom": -96}, {"order": "spins opposed in all of the Mn1–Mn2 pairs at 2.75 Å, all at 5.51 Å, half at 5.56 Å, all at 5.69 Å and none of the Mn2–Mn2 pairs at 6.36 Å", "energy_meV_per_magnetic_atom": -96}, {"order": "spins opposed in all of the Mn1–Mn2 pairs at 2.75 Å, all at 5.51 Å, all at 5.56 Å, all at 5.69 Å and none of the Mn2–Mn2 pairs at 6.36 Å", "energy_meV_per_magnetic_atom": -96}, {"order": "spins opposed in all of the Mn1–Mn2 pairs at 2.75 Å, none at 5.51 Å, half at 5.56 Å, none at 5.69 Å and all of the Mn2–Mn2 pairs at 6.36 Å", "energy_meV_per_magnetic_atom": -90}, {"order": "parallel spins", "energy_meV_per_magnetic_atom": 0}]}, "ground_state": {"method": "r²SCAN", "program": "dft", "energy_above_hull_meV_per_atom": 0}, "notes_on_the_results": {"notes": ["By their coarse meshes of k-points, the list's energies can be several meV off.", "Spins are opposed in all of the Mn1–Mn2 pairs at 2.73 Å and in all at 2.75 Å. The spins form alternating (100) layers, 2.4 Å apart. The pairs that Te bridges at over 140° are Mn–Te–Mn at 6.35 Å (180°), all parallel.", "This is the lowest state found from 53 collinear starts. The list's distances and energies, per Mn, are from rougher runs with fewer k-points, on the structure relaxed from parallel spins. With the two compared states relaxed and with the full k-points, this state lies 100 meV per Mn below parallel spins. The list leaves out further states, from −81 up.", "Without a U, the gap in r²SCAN of a compound with moments on an open d shell can be several times too narrow."]}}